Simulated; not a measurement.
{"material": "F-43m ZnTe(110) on I-42d CdSnP₂(101)", "family": "junctions of semiconductors and insulators", "design": {"substrate": "CdSnP2", "film": "ZnTe", "fit": 1}, "method": "One abrupt interface between two stoichiometric slabs in vacuum, at 0 K, with the film strained to the substrate. Indices are on the axes of each space group's standard setting. Each crystal was relaxed beforehand in r²SCAN+rVV10 in VASP. The learned potential PET-MAD ranked its faces and endings, and with D3 chose the arrangement, and but for magnetic metals and some other magnets set the film's thinning and inner displacements and each slab's far face, which DFT holds as they are. r²SCAN+rVV10 in our DFT code (PAW, 480 eV, dipole correction) relaxed up to 6 Å on each side of the interface, and the same atoms of each slab alone, for up to three pairs of endings. The values are those of the pair with the highest work of separation less the cost of its two cuts, which is the potential's less what the bare slabs gain in DFT. Band edges are those of the unstrained bulk crystals in HSE06, plus any spin–orbit shift from r²SCAN in VASP, lined up by the atoms' potentials in each slab's middle, and followed to the interface along any field there.", "check_against_measurements": {"summary": "The valence offsets were compared with published measurements on 103 pairs, whatever face was measured, and the conduction offsets on 40, many of them derived from measured gaps. They were 0.91 and 0.93 eV off (root mean square). Half of the valence offsets were within 0.38 eV, but 19 missed by over 1 eV, and the worst by 3.9 eV. Sorted afterwards, those with a face that is said to be made neutral by a partly filled plane, or with a warning of a field, did no better than predicting no change, and those with a gap of over 6 eV were about 1.2 eV off. The work and the dipole are unchecked. About a fifth of the library was added after this comparison: most of its magnets, ordered alloys and semimetals, every crystal of over 24 atoms, and those with Pr, Nd or a noble gas.", "properties": {"valence offset": {"bar": "missed, with a mean error in a change of 0.92 eV, against a bar of 0.35 and 1.76 for predicting no change", "least_change_taken_as_resolved": "0.95 eV"}, "conduction offset": {"bar": "missed, with a mean error in a change of 0.70 eV, against a bar of 0.35 and 1.42 for predicting no change", "least_change_taken_as_resolved": "0.95 eV"}}}, "known_limit": "Our DFT code often warns that a k-mesh, which is shifted off Γ, lacks the crystal's symmetry. For 107 bulk crystals with that warning, the HSE06 gaps were within 0.1 eV of VASP's. Its effect on the slabs is untested.", "warnings": ["Nothing tests how far the two crystals would react in time, or whether this interface could be grown. Other faces, endings or oxygen contents can give very different values."], "caution": "Some of these results are doubtful; see the notes after them.", "substrate": {"formula": "CdSnP2", "space_group": "I-42d", "lattice_lengths_A": [5.911, 5.911, 11.564], "face": "(101)", "cells_in_the_ending": 2, "outer_planes_before_relaxing": "Cd, P at 0.7 Å, Cd at 1.3 Å, P₂ at 2.0 Å", "on_the_relaxed_bare_face": "each element's outermost atom lies at a depth of 0.0 Å for P, 0.5 Å for Cd and 2.1 Å for Sn", "hse06_gap_eV": 1.2, "r2scan_rvv10_gap_without_spin_orbit_coupling_eV": 0.82, "spin_orbit_coupling_included": true, "bare_ionisation_energy_eV": 5.38, "bare_electron_affinity_eV": 4.18}, "film": {"formula": "ZnTe", "space_group": "F-43m", "lattice_lengths_A": [6.085, 6.085, 6.085], "face": "(110)", "cells_in_the_ending": 1, "outer_planes_before_relaxing": "ZnTe, ZnTe at 2.2 Å", "on_the_relaxed_bare_face": "each element's outermost atom lies at a depth of 0.0 Å for Te and 0.7 Å for Zn", "note": "The lattice lengths are the unstrained crystal's, and the bare levels the strained film's.", "hse06_gap_eV": 2.03, "r2scan_rvv10_gap_without_spin_orbit_coupling_eV": 1.83, "spin_orbit_coupling_included": true, "bare_ionisation_energy_eV": 5.36, "bare_electron_affinity_eV": 3.32}, "fit": "3 cells of ZnTe(110) on 2 of CdSnP₂(101), with [001] along [010], in 76.8 Å² and 134 atoms; the film is strained by +0.6% and −2.9% in the plane and +1.3% along its normal", "values": {"valence_offset_eV": -0.04, "conduction_offset_eV": 0.8, "work_of_separation_J_per_m2": 0.58, "shortest_distance_across_A": 2.27, "interface_dipole_eV": -0.06, "alignment": "between types I and II, as the two valence edges are nearly level"}, "standard_errors": {}, "definitions": {"valence_offset_eV": "The film's valence edge less the substrate's.", "conduction_offset_eV": "The film's conduction edge less the substrate's.", "work_of_separation_J_per_m2": "The energy to part the interface into two relaxed slabs, with the film still strained.", "shortest_distance_across_A": "The shortest distance between an atom of the substrate and one of the film.", "interface_dipole_eV": "How far joining raises the film's levels against the substrate's, from where a common vacuum level puts them."}, "search": ["the learned potential PET-MAD, with D3's dispersion, relaxed 32 placings of 2 pairs of endings, and has a work of separation of 0.64 J/m² for this one", "CdSnP₂(101) is made neutral by a partly filled outer plane, and ends, before relaxing and in 2 cells of its face, in Cd, P at 0.7 Å, Cd at 1.3 Å, P₂ at 2.0 Å", "ZnTe ends, before relaxing and in one cell of its face, in ZnTe, ZnTe at 2.2 Å"], "other_endings": ["in the same DFT with CdSnP₂ ending in P, Cd₂ at 0.7 Å, P₂ at 1.4 Å, Sn₂ at 2.0 Å, which ranks 0.26 J/m² behind: valence offset +0.12 eV, conduction offset +0.96 eV, dipole +0.36 eV and work of separation 0.38 J/m², with a bare ionisation energy of 5.12 eV for CdSnP₂ and Zn–P nearest across (its joined cell's furthest atom, of Zn, moved 0.79 Å; less sure, for next to no gap in the joined cell and a rearranged bare slab)"], "bonding": "shortest distance across 2.27 Å (Zn–P, the film's atom first); contacts within 1.17 times their covalent radii and 0.7 Å of both atoms' shortest: Zn–P 2.6 per nm² at 2.27–2.41 Å, Te–Cd 2.6 per nm² at 2.77–2.85 Å", "structure": {"cell_A": [[5.911, 0.0, 0.0], [0.0, 12.987, 0.0], [0.0, 0.0, 60.48]], "symbols": "Cd P Cd P P Sn Sn P P Sn Sn P P Cd Cd P P Cd Cd P P Sn Sn P P Sn Sn P P Cd Cd P P Cd Cd P P Sn Sn P P Sn Sn P P Cd Cd P P Cd Cd P P Sn Sn P P Sn Sn P P Cd Cd P P Cd Cd P P Sn Sn P P Sn Sn P P Cd P Cd Zn Te Zn Te Zn Te Zn Te Zn Te Zn Te Zn Te Zn Te Zn Te Zn Te Zn Te Zn Te Zn Te Zn Te Zn Te Zn Te Zn Te Zn Te Zn Te Zn Te Zn Te Zn Te Zn Te Zn Te Zn Te Zn Te Zn Te", "substrate_atoms": 80, "positions_from_the_learned_potential_A": [[2.9, 6.57, 7.95], [1.1, 8.11, 7.49], [2.49, 9.85, 8.73], [1.28, 12.09, 8.92], [4.63, 5.2, 9.03], [2.62, 0.81, 10.11], [0.01, 7.31, 9.61], [4.44, 9.29, 10.28], [1.44, 2.95, 10.03], [5.85, 11.26, 10.91], [2.99, 4.75, 10.93], [4.5, 0.3, 11.62], [1.49, 6.7, 11.58], [0.09, 2.34, 12.19], [2.93, 8.7, 12.28], [1.41, 10.69, 12.89], [4.4, 4.19, 12.93], [2.96, 12.64, 13.57], [0.0, 6.14, 13.57], [1.48, 1.63, 14.27], [4.43, 8.12, 14.27], [2.96, 3.57, 14.89], [0.0, 10.06, 14.89], [4.48, 12.02, 15.54], [1.52, 5.53, 15.54], [0.0, 1.0, 16.2], [2.96, 7.49, 16.2], [4.43, 2.93, 16.82], [1.48, 9.43, 16.82], [0.0, 4.91, 17.52], [2.96, 11.41, 17.52], [1.43, 0.38, 18.18], [4.39, 6.87, 18.18], [2.96, 2.34, 18.83], [0.0, 8.83, 18.83], [1.48, 4.32, 19.53], [4.43, 10.81, 19.53], [2.96, 6.26, 20.15], [0.0, 12.75, 20.15], [4.48, 1.73, 20.81], [1.52, 8.22, 20.81], [0.0, 3.69, 21.46], [2.96, 10.18, 21.46], [4.43, 5.62, 22.08], [1.48, 12.12, 22.08], [0.0, 7.61, 22.78], [2.96, 1.11, 22.78], [1.43, 3.07, 23.44], [4.39, 9.57, 23.44], [2.96, 5.03, 24.1], [0.0, 11.52, 24.1], [1.48, 7.01, 24.8], [4.43, 0.52, 24.8], [2.96, 8.95, 25.41], [0.0, 2.46, 25.41], [4.48, 4.42, 26.07], [1.52, 10.91, 26.07], [0.0, 6.38, 26.73], [2.96, 12.87, 26.73], [4.43, 8.32, 27.35], [1.48, 1.82, 27.35], [0.0, 10.3, 28.04], [2.96, 3.8, 28.04], [1.5, 5.85, 28.62], [4.34, 12.18, 28.76], [3.06, 7.73, 29.5], [5.89, 1.15, 29.29], [1.44, 9.67, 30.18], [4.54, 3.21, 29.89], [2.94, 11.6, 30.81], [0.0, 5.25, 30.53], [4.38, 6.95, 31.64], [1.51, 0.62, 31.25], [5.85, 8.92, 32.07], [2.92, 2.69, 31.72], [4.39, 10.9, 32.86], [1.78, 4.88, 32.24], [5.8, 0.04, 33.13], [4.3, 2.02, 33.66], [0.07, 3.75, 33.61], [2.58, 10.55, 52.26], [1.38, 12.72, 52.99], [0.11, 12.72, 50.69], [4.53, 10.55, 50.57], [3.04, 10.54, 48.4], [1.54, 12.71, 48.45], [0.09, 12.7, 46.26], [4.52, 10.54, 46.26], [3.05, 10.54, 44.08], [1.56, 12.7, 44.08], [0.09, 12.7, 41.9], [4.52, 10.54, 41.9], [3.11, 10.51, 39.65], [1.57, 12.64, 39.74], [0.12, 12.61, 37.56], [4.45, 10.52, 37.31], [3.14, 10.59, 34.9], [1.58, 12.69, 35.4], [2.58, 1.89, 52.26], [1.38, 4.06, 52.99], [0.11, 4.06, 50.69], [4.53, 1.89, 50.57], [3.04, 1.89, 48.4], [1.54, 4.05, 48.45], [0.09, 4.05, 46.26], [4.52, 1.88, 46.26], [3.05, 1.88, 44.08], [1.56, 4.05, 44.08], [0.09, 4.05, 41.9], [4.52, 1.88, 41.9], [2.99, 1.85, 39.78], [1.61, 4.09, 39.83], [5.87, 4.04, 37.83], [4.56, 1.81, 37.71], [3.08, 1.84, 35.58], [1.63, 4.02, 35.88], [2.58, 6.22, 52.26], [1.38, 8.39, 52.99], [0.11, 8.39, 50.69], [4.53, 6.22, 50.57], [3.04, 6.22, 48.4], [1.54, 8.38, 48.45], [0.09, 8.37, 46.26], [4.52, 6.21, 46.26], [3.05, 6.21, 44.08], [1.56, 8.38, 44.08], [0.09, 8.37, 41.9], [4.52, 6.21, 41.9], [3.06, 6.29, 39.72], [1.53, 8.42, 39.63], [0.17, 8.49, 37.33], [4.56, 6.32, 37.51], [2.68, 6.33, 35.7], [1.47, 8.47, 34.9]], "relaxed_positions_A": [[2.9, 6.57, 7.95], [1.1, 8.11, 7.49], [2.49, 9.85, 8.73], [1.28, 12.09, 8.92], [4.63, 5.2, 9.03], [2.62, 0.81, 10.11], [0.01, 7.31, 9.61], [4.44, 9.29, 10.28], [1.44, 2.95, 10.03], [5.85, 11.26, 10.91], [2.99, 4.75, 10.93], [4.5, 0.3, 11.62], [1.49, 6.7, 11.58], [0.09, 2.34, 12.19], [2.93, 8.7, 12.28], [1.41, 10.69, 12.89], [4.4, 4.19, 12.93], [2.96, 12.64, 13.57], [0.0, 6.14, 13.57], [1.48, 1.63, 14.27], [4.43, 8.12, 14.27], [2.96, 3.57, 14.89], [0.0, 10.06, 14.89], [4.48, 12.02, 15.54], [1.52, 5.53, 15.54], [0.0, 1.0, 16.2], [2.96, 7.49, 16.2], [4.43, 2.93, 16.82], [1.48, 9.43, 16.82], [0.0, 4.91, 17.52], [2.96, 11.41, 17.52], [1.43, 0.38, 18.18], [4.39, 6.87, 18.18], [2.96, 2.34, 18.83], [0.0, 8.83, 18.83], [1.48, 4.32, 19.53], [4.43, 10.81, 19.53], [2.96, 6.26, 20.15], [0.0, 12.75, 20.15], [4.48, 1.73, 20.81], [1.52, 8.22, 20.81], [0.0, 3.69, 21.46], [2.96, 10.18, 21.46], [4.43, 5.62, 22.08], [1.48, 12.12, 22.08], [0.0, 7.61, 22.78], [2.96, 1.11, 22.78], [1.43, 3.07, 23.44], [4.39, 9.57, 23.44], [2.96, 5.03, 24.1], [0.0, 11.52, 24.1], [1.48, 7.01, 24.8], [4.43, 0.52, 24.8], [2.96, 8.95, 25.41], [0.0, 2.46, 25.41], [4.48, 4.42, 26.07], [1.52, 10.91, 26.07], [0.0, 6.38, 26.73], [2.96, 12.87, 26.73], [4.43, 8.32, 27.35], [1.48, 1.82, 27.35], [0.0, 10.3, 28.04], [2.96, 3.8, 28.04], [1.49, 5.84, 28.63], [4.34, 12.18, 28.76], [3.06, 7.72, 29.51], [5.9, 1.13, 29.29], [1.45, 9.66, 30.18], [4.54, 3.2, 29.9], [2.94, 11.61, 30.81], [0.0, 5.23, 30.53], [4.37, 6.92, 31.66], [1.52, 0.63, 31.26], [5.79, 8.93, 32.02], [2.92, 2.69, 31.73], [4.39, 10.91, 32.86], [1.78, 4.88, 32.24], [5.8, 0.06, 33.14], [4.3, 2.03, 33.68], [0.07, 3.77, 33.63], [2.57, 10.56, 52.27], [1.38, 12.73, 53.0], [0.11, 12.72, 50.7], [4.52, 10.56, 50.58], [3.03, 10.55, 48.41], [1.54, 12.72, 48.46], [0.09, 12.71, 46.27], [4.51, 10.55, 46.27], [3.04, 10.55, 44.09], [1.55, 12.71, 44.09], [0.09, 12.71, 41.91], [4.51, 10.55, 41.91], [3.11, 10.51, 39.65], [1.57, 12.64, 39.75], [0.12, 12.6, 37.57], [4.44, 10.53, 37.32], [3.13, 10.61, 34.89], [1.57, 12.69, 35.41], [2.57, 1.9, 52.27], [1.38, 4.07, 53.0], [0.11, 4.07, 50.7], [4.52, 1.9, 50.58], [3.03, 1.9, 48.41], [1.54, 4.06, 48.46], [0.09, 4.06, 46.27], [4.51, 1.89, 46.27], [3.04, 1.89, 44.09], [1.55, 4.06, 44.09], [0.09, 4.06, 41.91], [4.51, 1.89, 41.91], [2.98, 1.85, 39.78], [1.61, 4.1, 39.84], [5.85, 4.06, 37.83], [4.57, 1.81, 37.72], [3.09, 1.83, 35.58], [1.64, 4.01, 35.9], [2.57, 6.23, 52.27], [1.38, 8.4, 53.0], [0.11, 8.4, 50.7], [4.52, 6.23, 50.58], [3.03, 6.23, 48.41], [1.54, 8.39, 48.46], [0.09, 8.38, 46.27], [4.51, 6.22, 46.27], [3.04, 6.22, 44.09], [1.55, 8.39, 44.09], [0.09, 8.38, 41.91], [4.51, 6.22, 41.91], [3.06, 6.31, 39.71], [1.52, 8.42, 39.63], [0.16, 8.5, 37.31], [4.54, 6.34, 37.5], [2.67, 6.33, 35.68], [1.46, 8.48, 34.88]], "largest_force_eV_per_A": 0.028}, "notes_on_the_results": {"warnings": ["CdSnP₂'s bare levels, and so the dipole, are those of its partly filled plane, and may be far from a real surface's. So may the line-up, where the crystals hardly bond."]}, "run_times": ["structure search with the learned potential PET-MAD and D3 (134 atoms): 290 s on 16 vCPUs (AMD EPYC).", "r²SCAN+rVV10 potentials and edges of a bulk crystal in our DFT code, 2 runs (2 to 8 atoms): 4 to 12 s each on 16 vCPUs (AMD EPYC).", "HSE06 band edges of a bulk crystal in our DFT code, 2 runs (2 to 8 atoms): 9 to 26 s each on 16 vCPUs (AMD EPYC, Intel Xeon).", "r²SCAN+rVV10 relaxation of a slab in our DFT code, 5 runs (54 to 134 atoms): 54 to 574 s each on 16 vCPUs (AMD EPYC, Intel Xeon).", "r²SCAN+rVV10 single point of a slab in our DFT code, 5 runs (54 to 134 atoms): 45 to 169 s each on 16 vCPUs (AMD EPYC, Intel Xeon)."]}